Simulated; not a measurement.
{"material": "I4mm Pb₂ZrTiO₆(100) [perovskite (110)] on P4/nmm TmOI(001)", "family": "junctions of semiconductors and insulators", "design": {"substrate": "TmOI", "film": "Pb2ZrTiO6", "fit": 1}, "method": "One abrupt interface between two stoichiometric slabs in vacuum, at 0 K, with the film strained to the substrate. Indices are on the axes of each space group's standard setting. Each crystal was relaxed beforehand in r²SCAN+rVV10 in VASP. The learned potential PET-MAD ranked its faces and endings, and with D3 chose the arrangement, and but for magnetic metals and some other magnets set the film's thinning and inner displacements and each slab's far face, which DFT holds as they are. r²SCAN+rVV10 in our DFT code (PAW, 480 eV, dipole correction) relaxed up to 6 Å on each side of the interface, and the same atoms of each slab alone, for up to three pairs of endings. The values are those of the pair with the highest work of separation less the cost of its two cuts, which is the potential's less what the bare slabs gain in DFT. That pair's bare film is then compared, by its shape, with a table, made once beforehand, of the substrates that this library's calculations relaxed for the same cut of its face. Here the most like of them lies clearly above the lowest in a cell that tiles this one, of those with no more paired anions. So the film is also started from that lowest slab, strained to fit, and relaxed and run in the same way as the search's. It ends 0.29 J/m² lower, so the work of separation, the film's bare levels and the dipole are that film's. The field that carries the film's band edges to the interface in the joined cell is still fitted with the search's own film. Band edges are those of the unstrained bulk crystals in HSE06, plus any spin–orbit shift, lined up by the atoms' potentials in each slab's middle, and followed to the interface along any field there. The spin–orbit shifts of Pb₂ZrTiO₆ are HSE06's own, on that build. They're how far the whole zone's edges move, against the mean potential, when the coupling is turned on. The spin–orbit shifts of TmOI are from r²SCAN in VASP.", "check_against_measurements": {"summary": "The valence offsets were compared with published measurements on 103 pairs, whatever face was measured, and the conduction offsets on 40, many of them derived from measured gaps. They were 0.91 and 0.93 eV off (root mean square). Half of the valence offsets were within 0.38 eV, but 19 missed by over 1 eV, and the worst by 3.9 eV. Sorted afterwards, those with a face that is said to be made neutral by a partly filled plane, or with a warning of a field, did no better than predicting no change, and those with a gap of over 6 eV were about 1.2 eV off. The work and the dipole are unchecked. About a fifth of the library was added after this comparison: most of its magnets, ordered alloys and semimetals, every crystal of over 24 atoms, and those with Pr, Nd or a noble gas.", "properties": {"valence offset": {"bar": "missed, with a mean error in a change of 0.92 eV, against a bar of 0.35 and 1.76 for predicting no change", "least_change_taken_as_resolved": "0.95 eV"}, "conduction offset": {"bar": "missed, with a mean error in a change of 0.70 eV, against a bar of 0.35 and 1.42 for predicting no change", "least_change_taken_as_resolved": "0.95 eV"}}}, "known_limit": "Where our DFT code holds a lanthanide's 4f shell in the core, it uses pslibrary's PAW files with an added f projector. That projector was set by agreement with VASP, so a repeat in VASP isn't wholly independent. Our DFT code often warns that a k-mesh, which is shifted off Γ, lacks the crystal's symmetry. For 107 bulk crystals with that warning, the HSE06 gaps were within 0.1 eV of VASP's. Its effect on the slabs is untested.", "warnings": ["The 4f electrons of Tm are held in the core, as for a trivalent atom, by pslibrary's PAW files with an added f projector that was set by agreement with VASP.", "Pb₂ZrTiO₆ is a small ordered cell, which stands for a crystal whose mixed atoms are usually disordered. Its gap and band edges may differ from a random one's by a few tenths of an eV.", "Nothing tests how far the two crystals would react in time, or whether this interface could be grown. Other faces, endings or oxygen contents can give very different values."], "caution": "Some of these results are doubtful; see the notes after them.", "substrate": {"formula": "TmOI", "space_group": "P4/nmm", "lattice_lengths_A": null, "face": "(001)", "cells_in_the_ending": 1, "outer_planes_before_relaxing": "I, Tm at 1.9 Å, O₂ at 3.0 Å", "on_the_relaxed_bare_face": "each element's outermost atom lies at a depth of 0.0 Å for I, 1.9 Å for Tm and 2.9 Å for O", "hse06_gap_eV": 4.01, "r2scan_rvv10_gap_without_spin_orbit_coupling_eV": 3.72, "spin_orbit_coupling_included": true, "bare_ionisation_energy_eV": 6.48, "bare_electron_affinity_eV": 2.48}, "film": {"formula": "Pb2ZrTiO6", "space_group": "I4mm", "lattice_lengths_A": [5.683, 5.683, 8.287], "face": "(100)", "cells_in_the_ending": 1, "outer_planes_before_relaxing": "O₂, Pb₂ZrTiO₂ at 1.5 Å, O₄ at 2.9 Å (the cut goes through a plane of O₄, and leaves it partly filled, with O₂)", "on_the_relaxed_bare_face": "each element's outermost atom lies at a depth of 0.0 Å for Pb, 0.5 Å for O, 2.0 Å for Zr and 2.4 Å for Ti", "note": "The lattice lengths are the unstrained crystal's, and the bare levels the strained film's.", "hse06_gap_eV": 3.11, "r2scan_rvv10_gap_without_spin_orbit_coupling_eV": 2.58, "spin_orbit_coupling_included": true, "bare_ionisation_energy_eV": 5.32, "bare_electron_affinity_eV": 2.21}, "fit": null, "values": {"valence_offset_eV": null, "conduction_offset_eV": null, "work_of_separation_J_per_m2": null, "shortest_distance_across_A": null, "interface_dipole_eV": null, "alignment": null}, "standard_errors": {}, "definitions": {"valence_offset_eV": "The film's valence edge less the substrate's.", "conduction_offset_eV": "The film's conduction edge less the substrate's.", "work_of_separation_J_per_m2": "The energy to part the interface into two relaxed slabs, with the film still strained.", "shortest_distance_across_A": "The shortest distance between an atom of the substrate and one of the film.", "interface_dipole_eV": "How far joining raises the film's levels against the substrate's, from where a common vacuum level puts them."}, "search": ["TmOI ends, before relaxing and in one cell of its face, in I, Tm at 1.9 Å, O₂ at 3.0 Å", "Pb₂ZrTiO₆ ends, before relaxing and in one cell of its face, in O₂, Pb₂ZrTiO₂ at 1.5 Å, O₄ at 2.9 Å (the cut goes through a plane of O₄, and leaves it partly filled, with O₂)", "Pb₂ZrTiO₆'s indices are on its ordered cell's axes, and its (100) is the (110) face of its parent perovskite", "the potential has no spin, and was given Y in place of Tm"], "other_endings": [], "bonding": null, "structure": {"cell_A": [[3.853, 3.853, 0.0], [-11.558, 11.558, 0.0], [0.0, 0.0, 51.2]], "symbols": "I Tm O O Tm I I Tm O O Tm I I Tm O O Tm I I Tm O O Tm I I Tm O O Tm I I Tm O O Tm I I Tm O O Tm I I Tm O O Tm I I Tm O O Tm I I Tm O O Tm I I Tm O O Tm I I Tm O O Tm I O O Pb Pb Zr Ti O O O O O O Pb Pb Zr Ti O O O O O O Pb Pb Zr Ti O O O O O O Pb Pb Zr Ti O O O O O O Pb Pb Zr Ti O O O O O O Pb Pb Zr Ti O O O O O O Pb Pb Zr Ti O O O O O O Pb Pb Zr Ti O O O O O O Pb Pb Zr Ti O O O O O O Pb Pb Zr Ti O O O O O O Pb Pb Zr Ti O O O O O O Pb Pb Zr Ti O O O O O O Pb Pb Zr Ti O O O O O O Pb Pb Zr Ti O O O O", "substrate_atoms": 72, "positions_from_the_learned_potential_A": [[-5.78, 7.7, 6.81], [-7.7, 9.63, 8.74], [-3.85, 11.56, 9.85], [-5.78, 9.63, 9.85], [-5.78, 7.71, 10.96], [-7.71, 9.63, 12.85], [-5.78, 7.71, 16.09], [-7.71, 9.65, 18.03], [-7.7, 7.71, 19.13], [-5.78, 9.64, 19.14], [-5.77, 7.69, 20.21], [-7.67, 9.69, 22.15], [-5.78, 11.56, 6.81], [-7.7, 13.48, 8.74], [-7.7, 11.56, 9.85], [-5.78, 13.48, 9.85], [-5.78, 11.56, 10.96], [-7.71, 13.48, 12.85], [-5.78, 11.56, 16.09], [-7.7, 13.49, 18.03], [-7.7, 11.57, 19.16], [-9.63, 9.64, 19.15], [-5.77, 11.57, 20.25], [-7.67, 13.56, 22.26], [-1.93, 3.85, 6.81], [-3.85, 5.78, 8.74], [0.0, 7.7, 9.85], [-1.93, 5.78, 9.85], [-1.93, 3.85, 10.96], [-3.85, 5.78, 12.85], [-1.93, 3.85, 16.09], [-3.86, 5.77, 17.97], [-0.0, 7.7, 19.08], [-1.93, 5.77, 19.07], [-1.93, 3.85, 20.19], [-3.85, 5.71, 22.09], [-1.93, 7.7, 6.81], [-3.85, 9.63, 8.74], [-3.85, 7.7, 9.85], [-1.93, 9.63, 9.85], [-1.93, 7.71, 10.96], [-3.85, 9.63, 12.85], [-1.93, 7.71, 16.09], [-3.86, 9.64, 18.0], [-3.86, 7.7, 19.1], [-1.93, 9.63, 19.1], [-1.92, 7.69, 20.19], [-3.81, 9.57, 22.15], [-9.63, 11.56, 6.81], [0.0, 1.92, 8.74], [-7.7, 15.41, 9.85], [-9.63, 13.48, 9.85], [-9.63, 11.56, 10.96], [0.0, 1.93, 12.85], [-9.63, 11.56, 16.09], [0.01, 1.92, 18.0], [-11.55, 11.56, 19.14], [-9.63, 13.49, 19.15], [-9.64, 11.57, 20.26], [-0.02, 1.96, 22.15], [1.93, 3.85, 6.81], [0.0, 5.78, 8.74], [0.0, 3.85, 9.85], [1.93, 5.78, 9.85], [1.93, 3.85, 10.96], [0.0, 5.78, 12.85], [1.93, 3.85, 16.09], [0.0, 5.77, 17.97], [0.0, 3.84, 19.1], [1.93, 5.77, 19.1], [1.91, 3.87, 20.23], [-0.06, 5.75, 22.09], [-10.83, 11.22, 44.39], [-0.74, 4.11, 44.31], [-3.08, 4.71, 43.37], [-0.21, 1.99, 43.48], [-8.22, 14.06, 43.29], [0.2, 5.1, 43.15], [1.77, 3.78, 43.4], [-0.9, 6.67, 43.28], [-0.34, 4.39, 41.58], [-2.23, 2.38, 42.22], [-7.48, 14.71, 41.61], [-9.31, 12.69, 41.91], [1.63, 3.8, 40.21], [-1.28, 6.88, 40.35], [-1.66, 3.27, 40.44], [-10.28, 12.02, 40.46], [-3.11, 4.62, 40.45], [-0.01, 1.79, 40.38], [-7.27, 14.69, 39.01], [-9.24, 12.71, 38.96], [-0.52, 4.08, 38.86], [1.36, 5.96, 38.91], [-3.17, 4.94, 37.49], [-0.3, 2.09, 37.48], [-8.39, 13.93, 37.48], [0.28, 5.27, 37.48], [1.72, 3.68, 37.47], [-1.08, 6.48, 37.49], [-0.52, 4.09, 36.1], [1.36, 5.97, 36.05], [-7.26, 14.68, 35.95], [-9.24, 12.71, 36.0], [1.64, 3.98, 34.58], [-1.26, 6.91, 34.57], [-1.65, 3.34, 34.57], [-10.31, 12.01, 34.57], [-3.09, 4.64, 34.56], [-0.11, 1.67, 34.58], [-7.27, 14.69, 33.19], [-9.24, 12.71, 33.15], [-0.52, 4.08, 33.04], [1.36, 5.96, 33.09], [-3.17, 4.94, 31.67], [-0.3, 2.09, 31.66], [-8.39, 13.93, 31.66], [0.28, 5.27, 31.66], [1.72, 3.68, 31.65], [-1.08, 6.48, 31.67], [-0.52, 4.09, 30.28], [1.36, 5.97, 30.24], [-7.38, 14.68, 30.02], [-9.34, 12.63, 30.3], [1.73, 3.92, 28.96], [-1.19, 6.84, 28.84], [-1.62, 3.35, 28.71], [-10.36, 11.95, 28.69], [-3.02, 4.7, 28.91], [-0.2, 1.63, 28.69], [-10.96, 11.0, 27.12], [-9.24, 13.14, 27.69], [-0.86, 3.97, 26.9], [1.04, 5.91, 27.55], [-3.1, 4.79, 25.64], [-0.35, 1.92, 25.71], [-8.6, 13.76, 25.94], [0.35, 5.35, 25.98], [1.62, 3.73, 25.77], [-1.24, 6.45, 25.75], [1.38, 6.26, 24.85], [-9.61, 12.47, 24.88], [-5.06, 5.44, 44.39], [-6.52, 9.89, 44.31], [-8.86, 10.49, 43.37], [-5.99, 7.77, 43.48], [-2.44, 8.28, 43.29], [-5.57, 10.88, 43.15], [-4.01, 9.56, 43.4], [-6.68, 12.45, 43.28], [-6.11, 10.17, 41.58], [-8.01, 8.16, 42.22], [-1.7, 8.93, 41.61], [-3.53, 6.91, 41.91], [-4.15, 9.58, 40.21], [-7.06, 12.66, 40.35], [-7.44, 9.05, 40.44], [-4.51, 6.24, 40.46], [-8.89, 10.4, 40.45], [-5.79, 7.57, 40.38], [-1.49, 8.91, 39.01], [-3.46, 6.93, 38.96], [-6.3, 9.86, 38.86], [-4.42, 11.74, 38.91], [-8.95, 10.72, 37.49], [-6.08, 7.87, 37.48], [-2.61, 8.15, 37.48], [-5.5, 11.05, 37.48], [-4.06, 9.46, 37.47], [-6.86, 12.26, 37.49], [-6.3, 9.87, 36.1], [-4.42, 11.75, 36.05], [-1.48, 8.9, 35.95], [-3.46, 6.93, 36.0], [-4.14, 9.75, 34.58], [-7.04, 12.69, 34.57], [-7.43, 9.12, 34.57], [-4.53, 6.23, 34.57], [-8.87, 10.42, 34.56], [-5.89, 7.44, 34.58], [-1.49, 8.91, 33.19], [-3.46, 6.93, 33.15], [-6.3, 9.86, 33.04], [-4.42, 11.74, 33.09], [-8.95, 10.72, 31.67], [-6.08, 7.87, 31.66], [-2.61, 8.15, 31.66], [-5.5, 11.05, 31.66], [-4.06, 9.46, 31.65], [-6.86, 12.26, 31.67], [-6.3, 9.87, 30.28], [-4.42, 11.75, 30.24], [-1.63, 8.84, 30.02], [-3.62, 6.85, 30.38], [-4.01, 9.67, 28.94], [-7.1, 12.5, 28.76], [-7.36, 9.03, 28.66], [-4.54, 6.16, 28.74], [-8.68, 10.56, 28.58], [-5.96, 7.36, 28.77], [-5.02, 5.04, 27.28], [-3.33, 7.27, 27.77], [-6.46, 9.42, 26.77], [-4.8, 11.68, 27.61], [-8.95, 10.52, 25.77], [-6.37, 7.71, 24.98], [-2.75, 8.01, 26.04], [-5.55, 11.0, 26.09], [-3.63, 9.8, 25.98], [-7.15, 12.09, 26.18], [-4.96, 11.64, 24.6], [-4.06, 6.92, 25.08]], "relaxed_positions_A": [[-5.78, 7.7, 6.81], [-7.7, 9.63, 8.74], [-3.85, 11.56, 9.85], [-5.78, 9.63, 9.85], [-5.78, 7.71, 10.96], [-7.71, 9.63, 12.85], [-5.78, 7.71, 16.09], [-7.71, 9.64, 18.01], [-7.7, 7.71, 19.06], [-5.77, 9.64, 19.06], [-5.77, 7.7, 20.09], [-7.67, 9.68, 22.0], [-5.78, 11.56, 6.81], [-7.7, 13.48, 8.74], [-7.7, 11.56, 9.85], [-5.78, 13.48, 9.85], [-5.78, 11.56, 10.96], [-7.71, 13.48, 12.85], [-5.78, 11.56, 16.09], [-7.7, 13.49, 18.01], [-7.7, 11.57, 19.07], [-9.63, 9.64, 19.07], [-5.77, 11.56, 20.13], [-7.67, 13.54, 22.07], [-1.93, 3.85, 6.81], [-3.85, 5.78, 8.74], [0.0, 7.7, 9.85], [-1.93, 5.78, 9.85], [-1.93, 3.85, 10.96], [-3.85, 5.78, 12.85], [-1.93, 3.85, 16.09], [-3.85, 5.78, 17.96], [0.0, 7.7, 19.01], [-1.93, 5.77, 19.01], [-1.93, 3.86, 20.08], [-3.85, 5.73, 21.96], [-1.93, 7.7, 6.81], [-3.85, 9.63, 8.74], [-3.85, 7.7, 9.85], [-1.93, 9.63, 9.85], [-1.93, 7.71, 10.96], [-3.85, 9.63, 12.85], [-1.93, 7.71, 16.09], [-3.86, 9.64, 17.99], [-3.86, 7.7, 19.03], [-1.93, 9.63, 19.03], [-1.92, 7.69, 20.08], [-3.82, 9.59, 22.0], [-9.63, 11.56, 6.81], [0.0, 1.92, 8.74], [-7.7, 15.41, 9.85], [-9.63, 13.48, 9.85], [-9.63, 11.56, 10.96], [0.0, 1.93, 12.85], [-9.63, 11.56, 16.09], [0.01, 1.92, 17.99], [-11.55, 11.56, 19.07], [-9.63, 13.49, 19.07], [-9.63, 11.57, 20.13], [-0.02, 1.95, 22.01], [1.93, 3.85, 6.81], [0.0, 5.78, 8.74], [0.0, 3.85, 9.85], [1.93, 5.78, 9.85], [1.93, 3.85, 10.96], [0.0, 5.78, 12.85], [1.93, 3.85, 16.09], [0.01, 5.77, 17.97], [0.0, 3.85, 19.03], [1.93, 5.77, 19.04], [1.92, 3.87, 20.11], [-0.05, 5.76, 21.95], [-10.84, 11.22, 44.36], [-0.75, 4.11, 44.29], [-3.09, 4.71, 43.35], [-0.22, 1.99, 43.46], [-8.22, 14.06, 43.27], [0.2, 5.1, 43.13], [1.76, 3.78, 43.38], [-0.91, 6.67, 43.26], [-0.34, 4.39, 41.55], [-2.24, 2.38, 42.2], [-7.49, 14.71, 41.59], [-9.32, 12.69, 41.89], [1.62, 3.8, 40.19], [-1.29, 6.88, 40.33], [-1.67, 3.27, 40.42], [-10.29, 12.02, 40.44], [-3.12, 4.62, 40.43], [-0.02, 1.79, 40.36], [-7.28, 14.69, 38.99], [-9.25, 12.71, 38.94], [-0.53, 4.08, 38.84], [1.35, 5.97, 38.89], [-3.18, 4.94, 37.47], [-0.31, 2.09, 37.46], [-8.4, 13.93, 37.46], [0.27, 5.27, 37.46], [1.71, 3.68, 37.45], [-1.09, 6.48, 37.47], [-0.53, 4.09, 36.08], [1.35, 5.97, 36.03], [-7.27, 14.68, 35.93], [-9.24, 12.71, 35.98], [1.63, 3.98, 34.56], [-1.27, 6.91, 34.55], [-1.66, 3.34, 34.55], [-10.32, 12.01, 34.55], [-3.1, 4.65, 34.54], [-0.12, 1.67, 34.56], [-7.28, 14.69, 33.17], [-9.25, 12.71, 33.12], [-0.53, 4.08, 33.02], [1.35, 5.97, 33.07], [-3.18, 4.94, 31.65], [-0.31, 2.09, 31.64], [-8.4, 13.93, 31.64], [0.27, 5.27, 31.64], [1.71, 3.68, 31.63], [-1.09, 6.48, 31.65], [-0.53, 4.09, 30.26], [1.35, 5.97, 30.22], [-7.4, 14.67, 29.98], [-9.36, 12.64, 30.28], [1.73, 3.9, 28.94], [-1.21, 6.83, 28.81], [-1.63, 3.35, 28.7], [-10.35, 11.95, 28.68], [-3.02, 4.72, 28.86], [-0.2, 1.63, 28.65], [-10.95, 11.01, 27.1], [-9.24, 13.15, 27.68], [-0.87, 3.96, 26.88], [1.03, 5.91, 27.53], [-3.12, 4.77, 25.69], [-0.35, 1.9, 25.74], [-8.59, 13.77, 25.94], [0.35, 5.33, 25.96], [1.61, 3.73, 25.76], [-1.23, 6.47, 25.73], [1.38, 6.26, 24.84], [-9.58, 12.5, 24.85], [-5.06, 5.44, 44.36], [-6.53, 9.89, 44.29], [-8.87, 10.49, 43.35], [-6.0, 7.77, 43.46], [-2.45, 8.28, 43.27], [-5.58, 10.88, 43.13], [-4.02, 9.56, 43.38], [-6.69, 12.45, 43.26], [-6.12, 10.17, 41.55], [-8.01, 8.16, 42.2], [-1.71, 8.93, 41.59], [-3.54, 6.92, 41.89], [-4.16, 9.58, 40.19], [-7.07, 12.66, 40.33], [-7.45, 9.05, 40.42], [-4.51, 6.24, 40.44], [-8.9, 10.4, 40.43], [-5.8, 7.57, 40.36], [-1.5, 8.91, 38.99], [-3.47, 6.93, 38.94], [-6.31, 9.86, 38.84], [-4.43, 11.75, 38.89], [-8.96, 10.72, 37.47], [-6.09, 7.87, 37.46], [-2.62, 8.15, 37.46], [-5.51, 11.05, 37.46], [-4.07, 9.46, 37.45], [-6.87, 12.26, 37.47], [-6.31, 9.87, 36.08], [-4.43, 11.75, 36.03], [-1.49, 8.9, 35.93], [-3.47, 6.93, 35.98], [-4.15, 9.76, 34.56], [-7.05, 12.69, 34.55], [-7.44, 9.12, 34.55], [-4.54, 6.23, 34.55], [-8.88, 10.43, 34.54], [-5.9, 7.45, 34.56], [-1.5, 8.91, 33.17], [-3.47, 6.93, 33.12], [-6.31, 9.86, 33.02], [-4.43, 11.75, 33.07], [-8.96, 10.72, 31.65], [-6.09, 7.87, 31.64], [-2.62, 8.15, 31.64], [-5.51, 11.05, 31.64], [-4.07, 9.46, 31.63], [-6.87, 12.26, 31.65], [-6.31, 9.87, 30.26], [-4.43, 11.75, 30.22], [-1.63, 8.84, 30.0], [-3.63, 6.86, 30.35], [-4.0, 9.65, 28.92], [-7.07, 12.5, 28.74], [-7.36, 9.03, 28.65], [-4.54, 6.16, 28.72], [-8.69, 10.55, 28.56], [-5.97, 7.37, 28.76], [-5.05, 5.05, 27.26], [-3.35, 7.28, 27.74], [-6.48, 9.39, 26.73], [-4.82, 11.67, 27.6], [-8.94, 10.53, 25.77], [-6.39, 7.71, 24.96], [-2.76, 8.0, 26.0], [-5.54, 10.98, 26.07], [-3.65, 9.8, 25.94], [-7.14, 12.09, 26.17], [-4.97, 11.66, 24.58], [-4.07, 6.9, 25.06]], "largest_force_eV_per_A": 0.055}, "notes_on_the_results": {"warnings": ["In the slab of TmOI, the elements' potentials have shifted from the bulk's by amounts that differ by 0.31 eV, and their mean places its edges.", "In the slab of Pb₂ZrTiO₆, the elements' potentials have shifted from the bulk's by amounts that differ by 0.25 eV, and their mean places its edges.", "Pb₂ZrTiO₆'s bare levels, and so the dipole, are those of its partly filled plane, and may be far from a real surface's. So may the line-up, where the crystals hardly bond.", "Alone, the slab of Pb₂ZrTiO₆ has rearranged, moving an atom of O by 2.9 Å. Its bare levels are that slab's, and the work is measured against it.", "The joined cell is the search's own, and wasn't started again from the lower bare film, so it may not be the lowest. A lower one would have a higher work, and could have another line-up and dipole.", "The comparison with measurements had each search's own bare slabs and joined cell, so it doesn't test a work that is found this way.", "The comparison with measurements had no search of the whole zone, and took every spin–orbit shift from r²SCAN, so it doesn't test how the edges of Pb₂ZrTiO₆ are found here."], "why_null": "Values of lattice_lengths_A, fit, valence_offset_eV, conduction_offset_eV, work_of_separation_J_per_m2, interface_dipole_eV, alignment, shortest_distance_across_A and bonding that aren't known to be sound are left out."}, "run_times": ["structure search with the learned potential PET-MAD and D3 (212 atoms): 963 s on 16 vCPUs (AMD EPYC).", "r²SCAN+rVV10 potentials and edges of a bulk crystal in our DFT code, 2 runs (6 to 10 atoms): 6 to 7 s each on 16 vCPUs (AMD EPYC).", "HSE06 band edges of a bulk crystal in our DFT code (6 atoms): 29 s on 16 vCPUs (AMD EPYC).", "HSE06 band edges of a bulk crystal in our DFT code (10 atoms): 39 s on 16 vCPUs (Intel Xeon).", "r²SCAN+rVV10 relaxation of a slab in our DFT code, 3 runs (72 to 212 atoms): 291 to 2,850 s each on 16 vCPUs (Intel Xeon).", "r²SCAN+rVV10 single point of a slab in our DFT code, 3 runs (72 to 212 atoms): 61 to 586 s each on 16 vCPUs (Intel Xeon).", "r²SCAN+rVV10 relaxation of the film that starts from the table's slab in our DFT code (140 atoms): 315 s on 16 vCPUs (Intel Xeon).", "r²SCAN+rVV10 single point of the film that starts from the table's slab in our DFT code (140 atoms): 140 s on 16 vCPUs (Intel Xeon).", "HSE06 band edges of TmOI, at listed points and over the zone, in our DFT code (6 atoms): 10 s on 16 vCPUs (AMD EPYC).", "HSE06 band edges of Pb₂ZrTiO₆, at listed points and over the zone, in our DFT code (10 atoms): 21 s on 16 vCPUs (AMD EPYC).", "HSE06 band edges of Pb₂ZrTiO₆ over the zone, without and with spin–orbit coupling, each started from r²SCAN, in our DFT code (10 atoms): 351 s on 16 vCPUs (Intel Xeon)."]}